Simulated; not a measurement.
{"formula": "Ba3Y2ReO9", "space_group": "P-3m1", "property": "magnetic ordering temperature, exchange couplings and magnons", "method": {"name": "r²SCAN linear response, with a classical Monte Carlo", "program": "The DFT code and UppASD 6.0.2"}, "notes": ["These values belong to the calculated collinear order, which may well not be the real one, and another order would have others.", "The spins are turned slightly, with all the electrons free to relax, and the energy is mapped on E = −Σ J e·e over pairs of unit vectors, so a positive J favours parallel spins.", "The Curie–Weiss temperature is much rougher than an ordering temperature, and can have the wrong sign where couplings compete.", "A coupling's neighbours are the number of such pairs that an atom of its first site has, on average.", "The values leave out spin–orbit coupling.", "The remaining notes are on the crystal's structure and ground state.", "Without a U, r²SCAN can turn an insulating oxide or halide with moments into a metal.", "The magnetic orders were compared without spin–orbit coupling, which is strong on Re, and can change which is lowest.", "r²SCAN can give a metal moments that are too large, or that the real one lacks, and can choose the wrong order."], "caution": "Some of these results are doubtful; see the notes after them.", "structure": {"cell": {"a": 6.036, "c": 7.334}, "sites": [["Ba", "1a", 0, 0, 0], ["Ba", "2d", "1/3", "2/3", 0.3153], ["Y", "2d", "1/3", "2/3", 0.8276], ["Re", "1b", 0, 0, 0.5], ["O", "3e", 0.5, 0, 0], ["O", "6i", 0.1519, 0.8481, 0.6474]], "relaxed_in": "r²SCAN", "starting_structure": "a guess, made by putting other elements into another crystal's structure, and relaxing or resizing it with learned potentials"}, "values": {"curie_temperature_K": 69, "mean_field_temperature_K": 127, "curie_weiss_temperature_K": 127, "model_keeps_the_order": true, "magnon_bandwidth_meV": 106, "mean_spins_with_what_they_induce_μB": {"Re": 1.0}, "chief_couplings": [{"pair": "Re–Re", "distance_Å": 6.04, "neighbours": 6, "J_meV": 5.78}, {"pair": "Re–Re", "distance_Å": 9.5, "neighbours": 12, "J_meV": 0.1}, {"pair": "Re–Re", "distance_Å": 10.46, "neighbours": 6, "J_meV": -0.27}]}, "ground_state": {"method": "r²SCAN", "program": "dft", "energy_above_hull_meV_per_atom": 6, "magnetic_order": "ferromagnetic", "kind_of_order_is_decided_in_this_method": false}, "notes_on_the_results": {"notes": ["An oxide or a halide without a gap is often a false metal, whose couplings can be far from the real crystal's.", "In this calculation it is a metal.", "All of one atom's couplings add up to: Re +32.9 meV. The model fades them out between 12 and 24 Å, and each sum is of the faded ones, though the chief couplings are given whole.", "In the model this order is stable against every small turn, so no spiral, canting or other order lies lower.", "Moments this small change their size as they turn, which the model leaves out, so the temperatures may be wrong by a factor of two or more.", "The magnons are from linear spin-wave theory without anisotropy, and the stiffness D of ħω = Dq² is 163 meV Å², the geometric mean of three principal values that run from 19 to 480. That is an exchange stiffness A of 0.28 pJ/m. But the long waves depend too much on distant couplings for that to be given as a value. The higher magnons would be broadened by the electrons' spin flips. The model holds these small moments at a fixed size, so its magnons may be far off.", "The response is on a k-mesh of 448 points, with a smearing of 0.1 eV.", "A metal's distant couplings converge slowly. In our test on 142 metals of up to 16 atoms, by the force theorem, a k-mesh 1.5 times as fine, with the couplings faded out by 36 Å, changed the mean-field temperature by a median 1%. It changed those stiffnesses and magnon speeds that we would give as values by a median 3%, and one in ten by over 14%, and it reversed the order's stability against small turns in 9 of the metals.", "The remaining notes are on the crystal's structure and ground state.", "The magnetic order is undecided, since the lowest states are too close to rank with confidence.", "The Re ions lie on a symmetry axis and, by a rough count from the net moment, may have their d level partly filled. Uniform strains that split it led to no clearly lower state, but no run started from a Jahn–Teller distortion that alternates from ion to ion. So r²SCAN could have missed a gap that needs such a distortion, or an order of the orbitals or charges.", "Spin–orbit coupling takes the ground state's density of states at the Fermi level from 0.14 to 0.17 per eV per atom."]}, "run_times": {"this_property": ["r²SCAN single point (15 atoms, 100 k-points, spin-polarised, light settings): 14 s on 4 vCPUs (Intel Xeon).", "r²SCAN single point with exchange couplings (15 atoms, 448 k-points, spin-polarised): 5.4 min on 8 vCPUs (Intel Xeon).", "UppASD, classical Heisenberg Monte Carlo temperature scan with the model's ground state and spin waves (1 spin and 126 couplings per cell, supercells of some thousands of spins): 2.3 min on 2 vCPUs (Intel Xeon).", "Together these used 49 vCPU-minutes."]}}